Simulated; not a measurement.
{"series": "Adsorption of compounds of Zr on Si(100)-(2×1), with one Cl on each dimer atom", "what_changes": "the ligands", "about": "These values are gathered from the members' own records, and the series may have further members that aren't given here. A pair of members is compared in the methods that have both. The methods disagree on it if two put it in opposite orders, each by more than any stated margin, and it's otherwise too close to tell if one is within that margin. Signs are counted likewise. A percentage is null where the mean size is within the margin. Agreement between methods doesn't show that they're right.", "quantities": [{"quantity": "adsorption energy, in eV", "methods_and_checks": ["Plane-wave PAW DFT, with one adsorbate in a periodic slab's cell. A learned potential proposed the poses, r²SCAN+rVV10 relaxed the best, and the other functionals took its lowest structure, which they relaxed again on metals and left as it was elsewhere, so another form may be lower in them. Each value is for the lowest structure found in which the adsorbate stays whole, counted from the clean slab and the free adsorbate, and is negative for binding. A member that reacted in every start, or in effect in its lowest structure, is missing. Reactions weren't searched for and no barrier was calculated, so a member with no remark on a lower product may be only metastable too. Members can also differ in their cell, as each one's coverage shows, and unlike surfaces in their slab's thickness and in how fully they're ended."], "members": [{"member": "ZrCl4", "note": "0.8 per nm²; no bond to the surface; its class is unchecked against measurements", "r²SCAN+rVV10": -0.34, "rev-vdW-DF2": -0.3, "RPBE-D3": -0.29, "HSE06-D3": -0.45, "ωB97M-V": -0.39}, {"member": "Zr(NMe2)4", "note": "0.8 per nm²; no bond to the surface; the search also met a lower product of a reaction, at -0.84 eV in r²SCAN+rVV10; its class is unchecked against measurements; its own record has a doubt", "r²SCAN+rVV10": -0.63, "rev-vdW-DF2": -0.56, "RPBE-D3": -0.57, "HSE06-D3": -0.67}, {"member": "ZrCp(NMe2)3", "note": "0.8 per nm²; no bond to the surface; its class is unchecked against measurements; its own record has a doubt", "r²SCAN+rVV10": -0.63, "rev-vdW-DF2": -0.57, "RPBE-D3": -0.57, "HSE06-D3": -0.67}, {"member": "Zr(NEtMe)4", "note": "0.4 per nm²; no bond to the surface; its class is unchecked against measurements; its own record has a doubt. ", "r²SCAN+rVV10": -0.68, "rev-vdW-DF2": -0.59, "RPBE-D3": -0.6, "HSE06-D3": -0.71}], "agreement": {"margin": 0.05, "all methods": {"on_each_member's_sign": {"agree": 4, "disagree": 0}, "on_each_pair's_order": {"agree": 3, "disagree": 0, "too_close_to_tell": 3}}, "rev-vdW-DF2 against r²SCAN+rVV10": {"on_each_member's_sign": {"agree": 4, "disagree": 0}, "on_each_pair's_order": {"agree": 3, "disagree": 0, "too_close_to_tell": 3}, "mean_difference": 0.065, "mean_absolute_difference_as_percent_of_the_mean_size": 11.4, "mean_absolute_difference_in_changes_between_members_as_percent_of_their_mean_size": 15.7}, "RPBE-D3 against r²SCAN+rVV10": {"on_each_member's_sign": {"agree": 4, "disagree": 0}, "on_each_pair's_order": {"agree": 3, "disagree": 0, "too_close_to_tell": 3}, "mean_difference": 0.0625, "mean_absolute_difference_as_percent_of_the_mean_size": 11.0, "mean_absolute_difference_in_changes_between_members_as_percent_of_their_mean_size": 8.8}, "HSE06-D3 against r²SCAN+rVV10": {"on_each_member's_sign": {"agree": 4, "disagree": 0}, "on_each_pair's_order": {"agree": 3, "disagree": 0, "too_close_to_tell": 3}, "mean_difference": -0.055, "mean_absolute_difference_as_percent_of_the_mean_size": 9.6, "mean_absolute_difference_in_changes_between_members_as_percent_of_their_mean_size": 23.5}}}]}